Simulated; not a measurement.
{"material": "R3m InSe(0001) on Cmm2 V₂MoO₈(010)", "family": "junctions of semiconductors and insulators", "design": {"substrate": "V2MoO8", "film": "InSe R3m", "fit": 1}, "method": "One abrupt interface between two stoichiometric slabs in vacuum, at 0 K, with the film strained to the substrate. Indices are on the axes of each space group's standard setting. Each crystal was relaxed beforehand in r²SCAN+rVV10 in VASP. The learned potential PET-MAD ranked its faces and endings, and with D3 chose the arrangement, and but for magnetic metals and some other magnets set the film's thinning and inner displacements and each slab's far face, which DFT holds as they are. r²SCAN+rVV10 in our DFT code (PAW, 480 eV, dipole correction) relaxed up to 6 Å on each side of the interface, and the same atoms of each slab alone, for up to three pairs of endings. The values are those of the pair with the highest work of separation less the cost of its two cuts, which is the potential's less what the bare slabs gain in DFT. Band edges are those of the unstrained bulk crystals in HSE06, plus any spin–orbit shift from r²SCAN in VASP, lined up by the atoms' potentials in each slab's middle, and followed to the interface along any field there.", "check_against_measurements": {"summary": "The valence offsets were compared with published measurements on 103 pairs, whatever face was measured, and the conduction offsets on 40, many of them derived from measured gaps. They were 0.91 and 0.93 eV off (root mean square). Half of the valence offsets were within 0.38 eV, but 19 missed by over 1 eV, and the worst by 3.9 eV. Sorted afterwards, those with a face that is said to be made neutral by a partly filled plane, or with a warning of a field, did no better than predicting no change, and those with a gap of over 6 eV were about 1.2 eV off. The work and the dipole are unchecked. About a fifth of the library was added after this comparison: most of its magnets, ordered alloys and semimetals, every crystal of over 24 atoms, and those with Pr, Nd or a noble gas.", "properties": {"valence offset": {"bar": "missed, with a mean error in a change of 0.92 eV, against a bar of 0.35 and 1.76 for predicting no change", "least_change_taken_as_resolved": "0.95 eV"}, "conduction offset": {"bar": "missed, with a mean error in a change of 0.70 eV, against a bar of 0.35 and 1.42 for predicting no change", "least_change_taken_as_resolved": "0.95 eV"}}}, "known_limit": "Our DFT code often warns that a k-mesh, which is shifted off Γ, lacks the crystal's symmetry. For 107 bulk crystals with that warning, the HSE06 gaps were within 0.1 eV of VASP's. Its effect on the slabs is untested.", "warnings": ["Nothing tests how far the two crystals would react in time, or whether this interface could be grown. Other faces, endings or oxygen contents can give very different values."], "caution": "Some of these results are doubtful; see the notes after them.", "substrate": {"formula": "V2MoO8", "space_group": "Cmm2", "lattice_lengths_A": [3.654, 19.198, 3.999], "face": "(010)", "cells_in_the_ending": 1, "outer_planes_before_relaxing": "O, VO at 0.4 Å, O at 2.1 Å", "on_the_relaxed_bare_face": "each element's outermost atom lies at a depth of 0.0 Å for O, 0.4 Å for V and 4.0 Å for Mo", "hse06_gap_eV": 1.95, "r2scan_rvv10_gap_without_spin_orbit_coupling_eV": 1.01, "spin_orbit_coupling_included": true, "bare_ionisation_energy_eV": 8.07, "bare_electron_affinity_eV": 6.12}, "film": {"formula": "InSe", "space_group": "R3m", "lattice_lengths_A": [4.022, 4.022, 25.297], "face": "(0001)", "cells_in_the_ending": 1, "outer_planes_before_relaxing": "Se, In at 1.3 Å", "on_the_relaxed_bare_face": "each element's outermost atom lies at a depth of 0.0 Å for Se and 1.2 Å for In", "note": "The lattice lengths are the unstrained crystal's, and the bare levels the strained film's.", "hse06_gap_eV": 1.12, "r2scan_rvv10_gap_without_spin_orbit_coupling_eV": 0.8, "spin_orbit_coupling_included": true, "bare_ionisation_energy_eV": 5.71, "bare_electron_affinity_eV": 4.59}, "fit": "2 cells of InSe(0001) on 2 of V₂MoO₈(010), with [1-210] along [001], in 29.2 Å² and 90 atoms; the film is strained by +4.9% and −0.6% in the plane and −1.5% along its normal", "values": {"valence_offset_eV": 1.49, "conduction_offset_eV": 0.67, "work_of_separation_J_per_m2": 0.35, "shortest_distance_across_A": 3.01, "interface_dipole_eV": -0.87, "alignment": "staggered (type II), with the lower conduction edge in V₂MoO₈ and the higher valence edge in InSe"}, "standard_errors": {"valence_offset_eV": 0.2, "conduction_offset_eV": 0.2, "interface_dipole_eV": 0.2}, "definitions": {"valence_offset_eV": "The film's valence edge less the substrate's.", "conduction_offset_eV": "The film's conduction edge less the substrate's.", "work_of_separation_J_per_m2": "The energy to part the interface into two relaxed slabs, with the film still strained.", "shortest_distance_across_A": "The shortest distance between an atom of the substrate and one of the film.", "interface_dipole_eV": "How far joining raises the film's levels against the substrate's, from where a common vacuum level puts them.", "standard_errors": "Rough allowances for tied endings, a field in a slab, charge in r²SCAN's bands or a semimetal's gap on the k-mesh. They aren't statistical, and leave out the method's own error."}, "search": ["the learned potential PET-MAD, with D3's dispersion, relaxed 32 placings, and has a work of separation of 0.32 J/m² for this one", "V₂MoO₈ ends, before relaxing and in one cell of its face, in O, VO at 0.4 Å, O at 2.1 Å", "InSe ends, before relaxing and in one cell of its face, in Se, In at 1.3 Å"], "other_endings": [], "bonding": "shortest distance across 3.01 Å (Se–V, the film's atom first); contacts within 1.17 times their covalent radii and 0.7 Å of both atoms' shortest: Se–V 3.4 per nm² at 3.01 Å", "structure": {"cell_A": [[0.0, 3.999, 0.0], [-7.308, 0.0, 0.0], [0.0, 0.0, 67.2]], "symbols": "O V O O Mo O O O O V O O V O O Mo O O O O V O O V O O Mo O O O O V O O V O O Mo O O O O V O O V O O Mo O O O O V O O V O O Mo O O O O V O Se In In Se Se In In Se Se In In Se Se In In Se Se In In Se Se In In Se", "substrate_atoms": 66, "positions_from_the_learned_potential_A": [[-1.95, 3.45, 7.69], [-7.24, 3.78, 8.1], [-3.72, 1.37, 7.86], [-3.66, 3.6, 9.83], [-3.78, 3.91, 11.7], [-3.74, 1.61, 11.7], [-1.88, 3.53, 11.71], [-0.0, 3.6, 13.57], [-3.65, 1.58, 15.29], [-3.65, 3.97, 15.3], [-1.83, 3.65, 15.7], [-3.65, 3.65, 17.28], [-1.83, 3.97, 17.68], [-1.83, 1.58, 17.69], [-1.83, 3.6, 19.41], [-1.83, 3.9, 21.29], [-1.83, 1.6, 21.29], [-3.65, 3.53, 21.29], [-1.83, 3.6, 23.17], [-1.83, 1.58, 24.89], [-1.83, 3.97, 24.9], [-3.65, 3.65, 25.3], [-1.83, 3.65, 26.88], [-0.0, 3.97, 27.28], [-3.65, 1.58, 27.29], [-3.65, 3.6, 29.01], [-3.78, 3.92, 30.88], [-3.73, 1.62, 30.88], [-1.88, 3.53, 30.88], [-0.01, 3.56, 32.72], [-3.57, 1.41, 34.76], [-3.72, 3.82, 34.51], [-1.65, 3.5, 34.93], [-5.6, 3.45, 7.69], [-3.59, 3.78, 8.1], [-0.07, 1.37, 7.86], [-0.0, 3.6, 9.83], [-0.13, 3.91, 11.7], [-0.09, 1.61, 11.7], [-5.54, 3.53, 11.71], [-3.65, 3.6, 13.57], [-7.31, 1.58, 15.29], [-7.31, 3.97, 15.3], [-5.48, 3.65, 15.7], [-7.31, 3.65, 17.28], [-5.48, 3.97, 17.68], [-5.48, 1.58, 17.69], [-5.48, 3.6, 19.41], [-5.48, 3.9, 21.29], [-5.48, 1.6, 21.29], [-7.31, 3.53, 21.29], [-5.48, 3.6, 23.17], [-5.48, 1.58, 24.89], [-5.48, 3.97, 24.9], [-7.31, 3.65, 25.3], [-5.48, 3.65, 26.88], [-3.65, 3.97, 27.28], [-7.31, 1.58, 27.29], [-7.31, 3.6, 29.01], [-0.13, 3.91, 30.86], [-0.08, 1.61, 30.86], [-5.53, 3.54, 30.88], [-3.65, 3.63, 32.78], [-7.2, 1.43, 34.57], [-0.03, 3.83, 34.44], [-5.37, 3.5, 34.91], [-1.14, 3.47, 59.51], [-2.4, 1.47, 58.29], [-2.4, 1.47, 55.49], [-4.8, 1.47, 54.27], [-2.37, 1.46, 51.2], [-3.63, 3.46, 49.98], [-3.62, 3.47, 47.18], [-2.36, 1.47, 45.96], [-3.59, 3.46, 42.89], [-4.85, 1.46, 41.66], [-1.19, 3.47, 38.88], [-3.58, 3.46, 37.7], [-4.79, 1.47, 59.51], [-6.05, 3.46, 58.29], [-6.06, 3.47, 55.49], [-1.14, 3.47, 54.27], [-6.03, 3.46, 51.2], [-7.28, 1.46, 49.98], [-7.27, 1.47, 47.18], [-6.01, 3.47, 45.96], [-7.24, 1.46, 42.89], [-1.2, 3.46, 41.67], [-4.87, 1.46, 38.86], [-7.25, 1.47, 37.69]], "relaxed_positions_A": [[-1.95, 3.45, 7.69], [-7.24, 3.78, 8.1], [-3.72, 1.37, 7.86], [-3.66, 3.6, 9.83], [-3.78, 3.91, 11.7], [-3.74, 1.61, 11.7], [-1.88, 3.53, 11.71], [0.0, 3.6, 13.57], [-3.65, 1.58, 15.29], [-3.65, 3.97, 15.3], [-1.83, 3.65, 15.7], [-3.65, 3.65, 17.28], [-1.83, 3.97, 17.68], [-1.83, 1.58, 17.69], [-1.83, 3.6, 19.41], [-1.83, 3.9, 21.29], [-1.83, 1.6, 21.29], [-3.65, 3.53, 21.29], [-1.83, 3.6, 23.17], [-1.83, 1.58, 24.89], [-1.83, 3.97, 24.9], [-3.65, 3.65, 25.3], [-1.83, 3.65, 26.88], [0.0, 3.97, 27.28], [-3.65, 1.58, 27.29], [-3.65, 3.6, 29.01], [-3.86, 3.89, 30.89], [-3.82, 1.59, 30.91], [-1.95, 3.49, 30.87], [0.02, 3.55, 32.68], [-3.59, 1.43, 34.74], [-3.74, 3.84, 34.53], [-1.61, 3.55, 34.91], [-5.6, 3.45, 7.69], [-3.59, 3.78, 8.1], [-0.07, 1.37, 7.86], [-0.0, 3.6, 9.83], [-0.13, 3.91, 11.7], [-0.09, 1.61, 11.7], [-5.54, 3.53, 11.71], [-3.65, 3.6, 13.57], [-7.31, 1.58, 15.29], [-7.31, 3.97, 15.3], [-5.48, 3.65, 15.7], [-7.31, 3.65, 17.28], [-5.48, 3.97, 17.68], [-5.48, 1.58, 17.69], [-5.48, 3.6, 19.41], [-5.48, 3.9, 21.29], [-5.48, 1.6, 21.29], [-7.31, 3.53, 21.29], [-5.48, 3.6, 23.17], [-5.48, 1.58, 24.89], [-5.48, 3.97, 24.9], [-7.31, 3.65, 25.3], [-5.48, 3.65, 26.88], [-3.65, 3.97, 27.28], [-7.31, 1.58, 27.29], [-7.31, 3.6, 29.01], [-0.22, 3.89, 30.86], [-0.18, 1.59, 30.87], [-5.58, 3.5, 30.84], [-3.67, 3.62, 32.79], [-7.19, 1.47, 34.46], [-0.01, 3.87, 34.41], [-5.4, 3.53, 34.93], [-1.05, 3.45, 59.35], [-2.31, 1.45, 58.12], [-2.31, 1.46, 55.33], [-4.71, 1.46, 54.11], [-2.29, 1.45, 51.04], [-3.54, 3.45, 49.82], [-3.53, 3.46, 47.02], [-2.27, 1.46, 45.8], [-3.5, 3.45, 42.73], [-4.76, 1.45, 41.51], [-1.1, 3.45, 38.73], [-3.49, 3.45, 37.51], [-4.71, 1.45, 59.35], [-5.96, 3.45, 58.12], [-5.97, 3.46, 55.33], [-1.05, 3.46, 54.11], [-5.94, 3.45, 51.04], [-7.2, 1.45, 49.82], [-7.19, 1.46, 47.02], [-5.93, 3.46, 45.8], [-7.16, 1.45, 42.73], [-1.11, 3.45, 41.52], [-4.77, 1.45, 38.71], [-7.16, 1.45, 37.54]], "largest_force_eV_per_A": 0.056}, "notes_on_the_results": {"warnings": ["Alone, the slab of V₂MoO₈ has states deep in its gap, as a face that isn't fully reconstructed does. Its bare levels, the dipole and the work may therefore be far from a real surface's, and so may the line-up where the crystals hardly bond.", "In r²SCAN's narrower gaps the two crystals' bands overlap, so charge that passes between them may make the offsets too small."]}, "run_times": ["structure search with the learned potential PET-MAD and D3 (90 atoms): 202 s on 16 vCPUs (AMD EPYC).", "r²SCAN+rVV10 potentials and edges of a bulk crystal in our DFT code, 2 runs (4 to 11 atoms): 8 to 14 s each on 16 vCPUs (Intel Xeon).", "HSE06 band edges of a bulk crystal in our DFT code, 2 runs (4 to 11 atoms): 13 to 19 s each on 16 vCPUs (AMD EPYC, Intel Xeon).", "r²SCAN+rVV10 relaxation of a slab in our DFT code, 3 runs (24 to 90 atoms): 26 to 417 s each on 16 vCPUs (Intel Xeon).", "r²SCAN+rVV10 single point of a slab in our DFT code, 3 runs (24 to 90 atoms): 53 to 369 s each on 16 vCPUs (Intel Xeon)."]}